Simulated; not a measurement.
{"reaction": "CH3C(O)OH + SiH(NH2)3 → H2 + Si(NH2)3(OC(O)(CH3))", "site": "SiH(NH2)3 stands for a hydride on nitride. The surface is silicon nitride.", "what": "Exchange. It breaks H–O and Si–H, and makes H–H and Si–O.", "about": "In area-selective deposition, unwanted growth often starts at a few sites or flaws of the surface that should stay bare. This is one first reaction at such a site, of a precursor, a fragment of one, an inhibitor, a co-reactant or a by-product. The second reactant is a small molecule that stands for one site of a surface, and its other groups only cap the bonds that would go on into the solid. It's free in the gas, so it lacks the solid's stiffness, crowding and neighbouring sites, and a cap that bends round and binds can set a value or a trend. Each molecule is taken as a monomer, though some dimerise, as many of Al's do. The entropies and rates are those of two free molecules, so they don't give a chance of sticking to a surface. The reaction was listed by rule, so the same pair may react faster in another way, and its molecules may never have been made. A complex may be held by a cap, and needn't be the lowest. Formulas show which atoms were joined at the start, and no multiple bonds.", "method": {"program": "PySCF 2.15.1, in Gaussian basis sets with density fitting. Elements beyond Kr have scalar-relativistic core potentials, and lighter ones no relativity.", "search": "The learned potential OrbMol-v2 searched each molecule's shapes, conformers and spins. It sought the path from random guesses with the bonds half made, and by drawing the free molecules together, and followed each saddle down on both sides. Isomers of one complex are taken to interconvert freely.", "structures": "The lowest few forms of each molecule and the lowest path's saddles were relaxed in ωB97X-D3(BJ), in def2-TZVP with def2-SVP on C and H. So were that path's intermediates, and the reactants' complex and the deepest one where the potential binds them by over 34 kJ/mol, in one whole spin. That functional also gave the harmonic vibrations (by finite differences), the dipoles, the Mayer bond orders and the Hirshfeld charges, whose free atoms are spherical, spin-restricted Hartree–Fock ones.", "energies": "Single points on those structures in def2-TZVPD, with no counterpoise correction. ωB97M-V is the main method, and each molecule has the spin that is lowest in it. Open shells are unrestricted, and so is a singlet saddle, pair's complex or molecule with a partly filled d shell, where ωB97X-D3(BJ) finds that lower. Those states were tested for stability only in that functional, from which the others start. The d⁰ molecules of Cr, Ru and Os were tested too, unless a doubt says otherwise, but are taken as open shells only where all four functionals prefer that by 8 kJ/mol or more, since exact exchange favours it. Other singlet molecules are restricted and untested. r²SCAN has no exact exchange, and usually puts barriers too low. Spin–orbit coupling is left out, but for the levels of free O, OH and halogen atoms, which are from separate first-order PBE0 runs in our DFT code.", "CCSD(T)": "On restricted Hartree–Fock orbitals with a frozen core, in def2-TZVPP, plus MP2's change on going to def2-QZVPP. It isn't extrapolated to a complete basis. Transition metals' outer s and p shells, and the d shells of Ga to Br and In to I, are correlated in these valence bases with no counterpoise correction, which overbinds their saddles and complexes (by up to 26 kJ/mol, or 39%, in a few tests in MP2).", "thermal_terms": "Ideal gases at 1 bar, of rigid rotors with unscaled harmonic vibrations, each in one conformer. The entropy of modes under about 100 cm⁻¹ is damped by Grimme's formula. All the methods share these terms.", "rates": "Transition-state theory from the free reactants over each saddle, with Eckart's tunnelling. That is in series with their meeting, as hard spheres 5 Å across, and with the products' parting, by detailed balance with such a meeting (or for a single product, with its falling apart at kT/h). They're forward rates, in the limit of high pressure, with any complex in a steady state. An error of 10 kJ/mol changes one eightfold at 300 °C. The shared entropies' error can be tenfold too, and isn't in the spread."}, "known_errors": ["Against measurements on small molecules, ωB97M-V missed three of our five marks. Its reaction enthalpies are off by 7 kJ/mol on average (8%) in 27 cases with no transition metal, which passed, and by 20 (24%) in 14 with one, which missed. Its 16 rates of abstraction are off threefold on average, which passed. Its 12 other rates are off twentyfold, and their changes between like cases by 106%, which missed. The worst are its only two of transition metals: Ti(NMe2)4 with NH3 is ten million times too slow, for no known reason, and Fe(CO)4 with H2, which changes spin, 20,000 times too fast. Its 20 activation energies are off by 7 kJ/mol (42%), which missed. In that order CCSD(T), which lacks that Ti case, is off by 6%, 16%, elevenfold, eightfold and 21%. Four more cases have no calculated rate. Nearly all the rates are of silanes and germanes, and none is of Mo, W, Ru, Rh or Ir, nor of an exchange between centres, a silylation, an addition to an oxo or a transfer of O.", "In 47 random cases with a rate, most of them small, a separate search from other random starts gave one over ten times higher in 1 (2%), by 300,000 times, and over ten times lower in 2.", "DFT refines only the potential's lowest saddle for a stage, unless that fails. ", "No site's model was checked against a measurement on a surface. So a small difference between two sites may be chance."], "molecules": {"CH3C(O)OH": {"spin": "singlet", "reacting_bonds": ["H–O 0.97 Å, order 0.95"], "dipole_D": 1.77, "symmetry_number": 1}, "SiH(NH2)3": {"spin": "singlet", "reacting_bonds": ["Si–H 1.49 Å, order 0.95"], "charges_e": ["Si +0.42"], "dipole_D": 1.11, "symmetry_number": 1}, "H2": {"spin": "singlet", "reacting_bonds": ["H–H 0.76 Å, order 1.00"], "dipole_D": 0.0, "symmetry_number": 2}, "Si(NH2)3(OC(O)(CH3))": {"spin": "singlet", "reacting_bonds": ["Si–O 1.70 Å, order 0.93; summed over that group's 2 donor atoms, 1.00"], "charges_e": ["Si +0.50"], "dipole_D": 1.3, "symmetry_number": 1}}, "reaction_enthalpy_at_298_K_kJ_mol": {"ωB97M-V": -110.4, "PW6B95-D3(BJ)": -107.9, "PBE0-D3(BJ)": -101.3, "r²SCAN-D4": -114.0, "CCSD(T)": -109.8, "range": "12.7 kJ/mol, 12% of their mean size", "signs": "agree"}, "of_which_zero_point_kJ_mol": -19.0, "reaction_entropy_at_298_K_J_mol_K": -58.8, "ωB97M-V_reaction_free_energy_at_1_bar_kJ_mol": {"100 °C": -88.1, "200 °C": -82.0, "300 °C": -76.3, "400 °C": -70.7}, "paths": [{"whole_spin": "singlet", "tries": 224, "path": "The lowest found. A lower one may exist.", "stages": [{"saddle_between": "the reactants' complex and the products' complex, by descents on the potential, whose saddle is like this one", "imaginary_mode_cm-1": "140i", "enthalpy_over_the_free_reactants_at_298_K_kJ_mol": {"ωB97M-V": 68.6, "PW6B95-D3(BJ)": 68.6, "PBE0-D3(BJ)": 61.2, "r²SCAN-D4": 54.0, "CCSD(T)": 73.0, "range": "19.0 kJ/mol, 29% of their mean size", "signs": "agree"}, "of_which_zero_point_kJ_mol": 2.6, "entropy_at_298_K_J_mol_K": -186.1, "parting": ["H–O 1.07 Å, order 0.68", "Si–H 1.64 Å, order 0.61"], "forming": ["H–H 1.19 Å, order 0.29", "Si–O 1.94 Å, order 0.56"], "charge_on_the_first_reactants_atoms_e": 0.15, "structure_Å": "C 0.00 0.00 0.00; H -0.84 0.27 0.66; H 0.02 0.71 -0.85; H -0.12 -1.02 -0.40; C 1.30 0.13 0.74; O 1.39 0.94 1.69; O 2.28 -0.59 0.34; H 3.06 -0.35 1.02; N 3.14 0.52 4.13; H 3.03 0.96 5.03; H 3.64 -0.36 4.17; Si 2.99 1.42 2.67; H 3.66 0.10 1.95; N 4.05 2.35 1.68; H 4.20 3.33 1.87; H 4.80 1.93 1.16; N 2.16 2.79 3.39; H 1.38 2.57 4.00; H 1.86 3.52 2.75"}], "lowest_complexes_found": [{"what": "the reactants' complex", "enthalpy_over_the_free_reactants_at_298_K_kJ_mol": {"ωB97M-V": -43.1, "PW6B95-D3(BJ)": -40.5, "PBE0-D3(BJ)": -48.8, "r²SCAN-D4": -48.1, "range": "8.3 kJ/mol, 18% of their mean size", "signs": "agree"}, "entropy_at_298_K_J_mol_K": -156.7, "parting": ["H–O 1.01 Å, order 0.88", "Si–H 1.49 Å, order 0.96"], "forming": ["H–H 3.17 Å, order 0.00", "Si–O 3.79 Å, order 0.00"], "other_bonds_between_the_two": ["H–N 1.78 Å, order 0.14"], "charge_on_the_first_reactants_atoms_e": -0.08}]}], "rates": {"°C": [100, 200, 300, 400], "log10_rate_constant_cm3_per_molecule_and_s": {"ωB97M-V": [-25.8, -23.7, -22.3, -21.3], "PW6B95-D3(BJ)": [-25.8, -23.7, -22.3, -21.3], "PBE0-D3(BJ)": [-24.8, -22.9, -21.6, -20.7], "r²SCAN-D4": [-23.8, -22.1, -21.0, -20.2], "CCSD(T)": [-26.4, -24.2, -22.7, -21.7], "range": [2.6, 2.1, 1.7, 1.5]}, "ωB97M-V_log10_chance_per_collision": [-16.4, -14.3, -13.0, -12.0], "ωB97M-V_limited_at_300_°C_by": "a saddle", "ωB97M-V_tunnelling_factor_at_the_highest_saddle": [1.0, 1.0, 1.0, 1.0]}, "run_times": ["search over shapes, conformers and spins, with the learned potential OrbMol-v2, 4 runs (2 to 17 atoms): 12 to 159 s each on 4 vCPUs (AMD EPYC, Intel Xeon).", "ωB97X-D3(BJ) relaxations and vibrations, and single points in four functionals, in PySCF, 2 runs (2 to 8 atoms): 8 to 142 s each on 4 vCPUs (AMD EPYC).", "ωB97X-D3(BJ) relaxations and vibrations, and single points in four functionals, in PySCF, 2 runs (11 to 17 atoms): 147 to 1,698 s each on 8 vCPUs (AMD EPYC, Intel Xeon).", "search for a reaction's path, with the learned potential OrbMol-v2, 2 runs (19 atoms): 468 to 540 s each on 16 vCPUs (AMD EPYC).", "ωB97X-D3(BJ) saddle search and vibrations, and single points in four functionals, in PySCF (19 atoms): 2,052 s on 8 vCPUs (Intel Xeon).", "ωB97X-D3(BJ) relaxation of a complex, its vibrations, and single points in four functionals, in PySCF (19 atoms): 1,008 s on 8 vCPUs (AMD EPYC).", "CCSD(T) in a triple-zeta basis, and MP2 in that and a quadruple-zeta one, in PySCF (19 atoms): 3,481 s on 32 vCPUs (AMD EPYC).", "CCSD(T) in a triple-zeta basis, and MP2 in that and a quadruple-zeta one, in PySCF, 2 runs (8 to 11 atoms): 94 to 273 s each on 8 vCPUs (AMD EPYC).", "CCSD(T) in a triple-zeta basis, and MP2 in that and a quadruple-zeta one, in PySCF (2 atoms): 4 s on 4 vCPUs (AMD EPYC).", "CCSD(T) in a triple-zeta basis, and MP2 in that and a quadruple-zeta one, in PySCF (17 atoms): 2,218 s on 16 vCPUs (Intel Xeon)."]}